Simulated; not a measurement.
{"series": "Selective deposition: Co(CO)₃(NO) [tricarbonyl(nitrosyl)cobalt] on a layer of BuSH [butanethiol] on each surface", "what_changes": "the surface", "about": "These values are gathered from the members' own records, and the series may have further members that aren't given here. A pair of members is compared in the methods that have both. The methods disagree on it if two put it in opposite orders, each by more than any stated margin, and it's otherwise too close to tell if one is within that margin. Signs are counted likewise. A percentage is null where the mean size is within the margin. Agreement between methods doesn't show that they're right.", "quantities": [{"quantity": "the whole precursor's adsorption energy on the full layer, in eV", "methods_and_checks": ["Plane-wave PAW DFT on slabs in the DFT code. Learned potentials proposed the structures, r²SCAN+rVV10 converged them, and any other method is a single point on those. Energies have no zero-point terms. Each member has the fastest of its searched reactions, by transition-state theory at 250 °C and 10 Pa, so the sort can change along the series. A product can fall back until its by-product leaves, or until a further step uses it up, which is assumed to take a second. An H atom that splits off an arriving molecule on a metal is assumed not to return. The layer is one packing in a small periodic cell, on an ideal slab, and a missing molecule repeats in every cell. A real layer has a range of gaps, and boundaries and dirt, and can spread aside to make room. A co-reactant can also change it, as by hydrolysing a silane's remaining ligands. So these numbers don't say whether a real film grows. No barrier in a layer has been checked against a measurement. Forty cases on layers were searched again, from another seed and with twice the effort. In r²SCAN+rVV10, 76 bound states moved by 0.06 eV on average (5% of the binding), and three were lower by 0.2 to 0.9 eV. 126 reactions' tops moved by 0.15 eV (13% of their mean distance from the gas's level): 12 were lower by 0.2 to 1.3 eV, and 14 higher by 0.2 to 1.0. So the fastest rate at 250 °C moved over a hundredfold on 17 of 75 faces. Both searches share their potentials and their rules for sites, and can miss the same path. These are calculated steps on ideal slabs, and no forecast of whether or where a film grows, even where the methods agree. A rule that we built on such steps called 22 of 50 published cases of selective deposition rightly (44%), where always saying “no selectivity” gets 25."], "members": [{"member": "bare Cu(111)", "r²SCAN+rVV10": -0.31, "rev-vdW-DF2": -0.29, "optB88-vdW": -0.44}, {"member": "bare TiN(100)", "r²SCAN+rVV10": -0.28, "rev-vdW-DF2": -0.23, "optB88-vdW": -0.36}], "agreement": {"margin": 0.1, "all methods": {"on_each_member's_sign": {"agree": 2, "disagree": 0}, "on_each_pair's_order": {"agree": 0, "disagree": 0, "too_close_to_tell": 1}}, "rev-vdW-DF2 against r²SCAN+rVV10": {"on_each_member's_sign": {"agree": 2, "disagree": 0}, "on_each_pair's_order": {"agree": 0, "disagree": 0, "too_close_to_tell": 1}, "mean_difference": 0.035, "mean_absolute_difference_as_percent_of_the_mean_size": 11.9, "mean_absolute_difference_in_changes_between_members_as_percent_of_their_mean_size": null}, "optB88-vdW against r²SCAN+rVV10": {"on_each_member's_sign": {"agree": 2, "disagree": 0}, "on_each_pair's_order": {"agree": 0, "disagree": 0, "too_close_to_tell": 1}, "mean_difference": -0.105, "mean_absolute_difference_as_percent_of_the_mean_size": 35.6, "mean_absolute_difference_in_changes_between_members_as_percent_of_their_mean_size": null}}}, {"quantity": "the energy of the fastest reaction's top on the full layer, from the reactants, in eV", "methods_and_checks": ["Plane-wave PAW DFT on slabs in the DFT code. Learned potentials proposed the structures, r²SCAN+rVV10 converged them, and any other method is a single point on those. Energies have no zero-point terms. Each member has the fastest of its searched reactions, by transition-state theory at 250 °C and 10 Pa, so the sort can change along the series. A product can fall back until its by-product leaves, or until a further step uses it up, which is assumed to take a second. An H atom that splits off an arriving molecule on a metal is assumed not to return. The layer is one packing in a small periodic cell, on an ideal slab, and a missing molecule repeats in every cell. A real layer has a range of gaps, and boundaries and dirt, and can spread aside to make room. A co-reactant can also change it, as by hydrolysing a silane's remaining ligands. So these numbers don't say whether a real film grows. No barrier in a layer has been checked against a measurement. Forty cases on layers were searched again, from another seed and with twice the effort. In r²SCAN+rVV10, 76 bound states moved by 0.06 eV on average (5% of the binding), and three were lower by 0.2 to 0.9 eV. 126 reactions' tops moved by 0.15 eV (13% of their mean distance from the gas's level): 12 were lower by 0.2 to 1.3 eV, and 14 higher by 0.2 to 1.0. So the fastest rate at 250 °C moved over a hundredfold on 17 of 75 faces. Both searches share their potentials and their rules for sites, and can miss the same path. These are calculated steps on ideal slabs, and no forecast of whether or where a film grows, even where the methods agree. A rule that we built on such steps called 22 of 50 published cases of selective deposition rightly (44%), where always saying “no selectivity” gets 25."], "members": [{"member": "bare Cu(111)", "note": "Co(CO)₃(NO) → Co(CO)₃* + NO*. Its top is a constrained structure, and no saddle. Somewhere on its path inhibitors have moved across the face, with no barrier calculated for that.", "r²SCAN+rVV10": 2.77, "rev-vdW-DF2": 3.29, "optB88-vdW": 3.23}, {"member": "bare TiN(100)", "note": "Co(CO)₃(NO) → O* + C₃CoNO₃*. Somewhere on its path inhibitors have moved across the face, with no barrier calculated for that.", "r²SCAN+rVV10": 2.05, "rev-vdW-DF2": 2.71, "optB88-vdW": 2.28}], "agreement": {"margin": 0.1, "all methods": {"on_each_member's_sign": {"agree": 2, "disagree": 0}, "on_each_pair's_order": {"agree": 1, "disagree": 0}}, "rev-vdW-DF2 against r²SCAN+rVV10": {"on_each_member's_sign": {"agree": 2, "disagree": 0}, "on_each_pair's_order": {"agree": 1, "disagree": 0}, "mean_difference": 0.59, "mean_absolute_difference_as_percent_of_the_mean_size": 24.5, "mean_absolute_difference_in_changes_between_members_as_percent_of_their_mean_size": 19.4}, "optB88-vdW against r²SCAN+rVV10": {"on_each_member's_sign": {"agree": 2, "disagree": 0}, "on_each_pair's_order": {"agree": 1, "disagree": 0}, "mean_difference": 0.345, "mean_absolute_difference_as_percent_of_the_mean_size": 14.3, "mean_absolute_difference_in_changes_between_members_as_percent_of_their_mean_size": 31.9}}}, {"quantity": "the whole precursor's adsorption energy on the layer with one molecule missing, in eV", "methods_and_checks": ["Plane-wave PAW DFT on slabs in the DFT code. Learned potentials proposed the structures, r²SCAN+rVV10 converged them, and any other method is a single point on those. Energies have no zero-point terms. Each member has the fastest of its searched reactions, by transition-state theory at 250 °C and 10 Pa, so the sort can change along the series. A product can fall back until its by-product leaves, or until a further step uses it up, which is assumed to take a second. An H atom that splits off an arriving molecule on a metal is assumed not to return. The layer is one packing in a small periodic cell, on an ideal slab, and a missing molecule repeats in every cell. A real layer has a range of gaps, and boundaries and dirt, and can spread aside to make room. A co-reactant can also change it, as by hydrolysing a silane's remaining ligands. So these numbers don't say whether a real film grows. No barrier in a layer has been checked against a measurement. Forty cases on layers were searched again, from another seed and with twice the effort. In r²SCAN+rVV10, 76 bound states moved by 0.06 eV on average (5% of the binding), and three were lower by 0.2 to 0.9 eV. 126 reactions' tops moved by 0.15 eV (13% of their mean distance from the gas's level): 12 were lower by 0.2 to 1.3 eV, and 14 higher by 0.2 to 1.0. So the fastest rate at 250 °C moved over a hundredfold on 17 of 75 faces. Both searches share their potentials and their rules for sites, and can miss the same path. These are calculated steps on ideal slabs, and no forecast of whether or where a film grows, even where the methods agree. A rule that we built on such steps called 22 of 50 published cases of selective deposition rightly (44%), where always saying “no selectivity” gets 25."], "members": [{"member": "bare Cu(111)", "r²SCAN+rVV10": -0.49, "rev-vdW-DF2": -0.41, "optB88-vdW": -0.64}, {"member": "bare TiN(100)", "r²SCAN+rVV10": -0.39, "rev-vdW-DF2": -0.31, "optB88-vdW": -0.5}], "agreement": {"margin": 0.1, "all methods": {"on_each_member's_sign": {"agree": 2, "disagree": 0}, "on_each_pair's_order": {"agree": 0, "disagree": 0, "too_close_to_tell": 1}}, "rev-vdW-DF2 against r²SCAN+rVV10": {"on_each_member's_sign": {"agree": 2, "disagree": 0}, "on_each_pair's_order": {"agree": 0, "disagree": 0, "too_close_to_tell": 1}, "mean_difference": 0.08, "mean_absolute_difference_as_percent_of_the_mean_size": 18.2, "mean_absolute_difference_in_changes_between_members_as_percent_of_their_mean_size": null}, "optB88-vdW against r²SCAN+rVV10": {"on_each_member's_sign": {"agree": 2, "disagree": 0}, "on_each_pair's_order": {"agree": 0, "disagree": 0, "too_close_to_tell": 1}, "mean_difference": -0.13, "mean_absolute_difference_as_percent_of_the_mean_size": 29.5, "mean_absolute_difference_in_changes_between_members_as_percent_of_their_mean_size": null}}}, {"quantity": "the energy of the fastest reaction's top on the layer with one molecule missing, from the reactants, in eV", "methods_and_checks": ["Plane-wave PAW DFT on slabs in the DFT code. Learned potentials proposed the structures, r²SCAN+rVV10 converged them, and any other method is a single point on those. Energies have no zero-point terms. Each member has the fastest of its searched reactions, by transition-state theory at 250 °C and 10 Pa, so the sort can change along the series. A product can fall back until its by-product leaves, or until a further step uses it up, which is assumed to take a second. An H atom that splits off an arriving molecule on a metal is assumed not to return. The layer is one packing in a small periodic cell, on an ideal slab, and a missing molecule repeats in every cell. A real layer has a range of gaps, and boundaries and dirt, and can spread aside to make room. A co-reactant can also change it, as by hydrolysing a silane's remaining ligands. So these numbers don't say whether a real film grows. No barrier in a layer has been checked against a measurement. Forty cases on layers were searched again, from another seed and with twice the effort. In r²SCAN+rVV10, 76 bound states moved by 0.06 eV on average (5% of the binding), and three were lower by 0.2 to 0.9 eV. 126 reactions' tops moved by 0.15 eV (13% of their mean distance from the gas's level): 12 were lower by 0.2 to 1.3 eV, and 14 higher by 0.2 to 1.0. So the fastest rate at 250 °C moved over a hundredfold on 17 of 75 faces. Both searches share their potentials and their rules for sites, and can miss the same path. These are calculated steps on ideal slabs, and no forecast of whether or where a film grows, even where the methods agree. A rule that we built on such steps called 22 of 50 published cases of selective deposition rightly (44%), where always saying “no selectivity” gets 25."], "members": [{"member": "bare Cu(111)", "note": "[C₄H₉S]* + Co(CO)₃(NO) → [C₄H₉S]Co(CO)₂(NO)* + CO, where the inhibitor's group is in square brackets.", "r²SCAN+rVV10": 0.57, "rev-vdW-DF2": 1.06, "optB88-vdW": 0.94}, {"member": "bare TiN(100)", "note": "[C₄H₉S]* + Co(CO)₃(NO) → [C₄H₉S]Co(CO)₂(NO)* + CO, where the inhibitor's group is in square brackets. Somewhere on its path other bonds changed too, or an inhibitor was pushed up.", "r²SCAN+rVV10": 0.57, "rev-vdW-DF2": 1.01, "optB88-vdW": 0.64}], "agreement": {"margin": 0.1, "all methods": {"on_each_member's_sign": {"agree": 2, "disagree": 0}, "on_each_pair's_order": {"agree": 0, "disagree": 0, "too_close_to_tell": 1}}, "rev-vdW-DF2 against r²SCAN+rVV10": {"on_each_member's_sign": {"agree": 2, "disagree": 0}, "on_each_pair's_order": {"agree": 0, "disagree": 0, "too_close_to_tell": 1}, "mean_difference": 0.465, "mean_absolute_difference_as_percent_of_the_mean_size": 81.6, "mean_absolute_difference_in_changes_between_members_as_percent_of_their_mean_size": null}, "optB88-vdW against r²SCAN+rVV10": {"on_each_member's_sign": {"agree": 2, "disagree": 0}, "on_each_pair's_order": {"agree": 0, "disagree": 0, "too_close_to_tell": 1}, "mean_difference": 0.22, "mean_absolute_difference_as_percent_of_the_mean_size": 38.6, "mean_absolute_difference_in_changes_between_members_as_percent_of_their_mean_size": null}}}]}